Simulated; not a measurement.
{"series": "On bare NiO(100), a reagent converts the oxide: one Ni atom leaves with Cl ligands, and the rest of the reagent stays", "what_changes": "the reagent", "about": "These values are gathered from the members' own records, and the series may have further members that aren't given here. A pair of members is compared in the methods that have both. The methods disagree on it if two put it in opposite orders, each by more than any stated margin, and it's otherwise too close to tell if one is within that margin. Signs are counted likewise. A percentage is null where the mean size is within the margin. Agreement between methods doesn't show that they're right.", "quantities": [{"quantity": "the energy of the conversion, in eV", "methods_and_checks": ["A model of a step in thermal atomic layer etching. Materials and reagents are varied systematically, so this pair needn't be a known or workable etch. Each value is the energy of its equation's right side less the left, so a large positive one is a very unfavourable step. What isn't in square brackets is a gas. Each gas is the one written molecule, though some would condense or form dimers, as those of Al and Ga do strongly. A conversion counts from the free reagent and the bare surface, so it includes the binding of all that stays. The merely adsorbed reagent may lie far lower, so a negative value doesn't show that the oxide is etched. Plane-wave PAW DFT, with no zero-point terms. Learned potentials proposed the structures, r²SCAN+rVV10 converged them, and any other method is a single point on those. RPBE has no dispersion term, so can put a state that dispersion binds, as it does a large adsorbed molecule, far too high. This sort of step hasn't been checked against measurements on surfaces. With two or more ligands on the atom, one search alone can miss a far lower form. "], "members": [{"member": "AlCl₃", "note": "[surface] + AlCl₃ → [converted surface, 1 Cl] + NiCl₂. HSE06-D3(BJ) is less sure here.", "r²SCAN+rVV10": -0.94, "HSE06-D3(BJ)": -1.22, "rev-vdW-DF2": -1.19, "RPBE": -1.12, "ωB97M-V": -1.14}, {"member": "BCl₃", "note": "[surface] + BCl₃ → [converted surface, 1 Cl] + NiCl₂. HSE06-D3(BJ) is less sure here.", "r²SCAN+rVV10": 0.4, "HSE06-D3(BJ)": 0.28, "rev-vdW-DF2": -0.28, "RPBE": -0.34, "ωB97M-V": 0.34}, {"member": "GaCl₃", "note": "[surface] + GaCl₃ → [converted surface, 1 Cl] + NiCl₂. HSE06-D3(BJ) is less sure here.", "r²SCAN+rVV10": 0.01, "HSE06-D3(BJ)": -0.1, "rev-vdW-DF2": -0.16, "RPBE": -0.03, "ωB97M-V": -0.04}, {"member": "HfCl₄", "note": "[surface] + HfCl₄ → [converted surface, 2 Cl] + NiCl₂. HSE06-D3(BJ) is less sure here.", "r²SCAN+rVV10": -1.46, "HSE06-D3(BJ)": -1.73, "rev-vdW-DF2": -1.57, "RPBE": -0.82, "ωB97M-V": -1.69}, {"member": "NbCl₅", "note": "[surface] + NbCl₅ → [converted surface, 3 Cl] + NiCl₂. HSE06-D3(BJ) is less sure here.", "r²SCAN+rVV10": -1.7, "HSE06-D3(BJ)": -2.09, "rev-vdW-DF2": -2.3, "RPBE": -1.56}, {"member": "SiCl₄", "note": "[surface] + SiCl₄ → [converted surface, 2 Cl] + NiCl₂. HSE06-D3(BJ) is less sure here.", "r²SCAN+rVV10": -0.43, "HSE06-D3(BJ)": -0.82, "rev-vdW-DF2": -0.79, "RPBE": -0.57, "ωB97M-V": -0.71}, {"member": "TaCl₅", "note": "[surface] + TaCl₅ → [converted surface, 3 Cl] + NiCl₂. HSE06-D3(BJ) is less sure here.", "r²SCAN+rVV10": -2.05, "HSE06-D3(BJ)": -2.42, "rev-vdW-DF2": -2.29, "RPBE": -1.68, "ωB97M-V": -2.25}, {"member": "TiCl₄", "note": "[surface] + TiCl₄ → [converted surface, 2 Cl] + NiCl₂. HSE06-D3(BJ) is less sure here.", "r²SCAN+rVV10": -0.79, "HSE06-D3(BJ)": -1.16, "rev-vdW-DF2": -0.97, "RPBE": -0.58, "ωB97M-V": -0.97}, {"member": "WCl₆", "note": "[surface] + WCl₆ → [converted surface, 4 Cl] + NiCl₂. In r²SCAN+rVV10 another spin of the surface lies within 0.3 eV, which the other methods didn't calculate and may prefer. HSE06-D3(BJ) is less sure here.", "r²SCAN+rVV10": -2.39, "HSE06-D3(BJ)": -2.64, "rev-vdW-DF2": -2.74, "RPBE": -1.98, "ωB97M-V": -2.61}, {"member": "ZrCl₄", "note": "[surface] + ZrCl₄ → [converted surface, 2 Cl] + NiCl₂. HSE06-D3(BJ) is less sure here.", "r²SCAN+rVV10": -1.47, "HSE06-D3(BJ)": -1.76, "rev-vdW-DF2": -1.62, "RPBE": -0.84, "ωB97M-V": -1.69}], "agreement": {"margin": 0.03, "all methods but RPBE": {"on_each_member's_sign": {"agree": 8, "disagree": 1, "too_close_to_tell": 1}, "on_each_pair's_order": {"agree": 42, "disagree": 1, "too_close_to_tell": 2}}, "all methods": {"on_each_member's_sign": {"agree": 8, "disagree": 1, "too_close_to_tell": 1}, "on_each_pair's_order": {"agree": 39, "disagree": 3, "too_close_to_tell": 3}}, "HSE06-D3(BJ) against r²SCAN+rVV10": {"on_each_member's_sign": {"agree": 9, "disagree": 0, "too_close_to_tell": 1}, "on_each_pair's_order": {"agree": 44, "disagree": 0, "too_close_to_tell": 1}, "mean_difference": -0.284, "mean_absolute_difference_as_percent_of_the_mean_size": 24.4, "mean_absolute_difference_in_changes_between_members_as_percent_of_their_mean_size": 11.0}, "rev-vdW-DF2 against r²SCAN+rVV10": {"on_each_member's_sign": {"agree": 8, "disagree": 1, "too_close_to_tell": 1}, "on_each_pair's_order": {"agree": 42, "disagree": 1, "too_close_to_tell": 2}, "mean_difference": -0.309, "mean_absolute_difference_as_percent_of_the_mean_size": 26.5, "mean_absolute_difference_in_changes_between_members_as_percent_of_their_mean_size": 20.1}, "ωB97M-V against r²SCAN+rVV10": {"on_each_member's_sign": {"agree": 8, "disagree": 0, "too_close_to_tell": 1}, "on_each_pair's_order": {"agree": 35, "disagree": 0, "too_close_to_tell": 1}, "mean_difference": -0.182, "mean_absolute_difference_as_percent_of_the_mean_size": 16.5, "mean_absolute_difference_in_changes_between_members_as_percent_of_their_mean_size": 7.6}, "RPBE against r²SCAN+rVV10": {"on_each_member's_sign": {"agree": 8, "disagree": 1, "too_close_to_tell": 1}, "on_each_pair's_order": {"agree": 40, "disagree": 3, "too_close_to_tell": 2}, "mean_difference": 0.13, "mean_absolute_difference_as_percent_of_the_mean_size": 30.1, "mean_absolute_difference_in_changes_between_members_as_percent_of_their_mean_size": 45.7}}}]}